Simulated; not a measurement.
{"material": "Pnma LaAsTe(100) on P2₁/c La₂Si₂O₇(001)", "family": "junctions of semiconductors and insulators", "design": {"substrate": "La2Si2O7", "film": "LaAsTe", "fit": 1}, "method": "One abrupt interface between two stoichiometric slabs in vacuum, at 0 K, with the film strained to the substrate. Indices are on the axes of each space group's standard setting. Each crystal was relaxed beforehand in r²SCAN+rVV10 in VASP. The learned potential PET-MAD ranked its faces and endings, and with D3 chose the arrangement, and but for magnetic metals and some other magnets set the film's thinning and inner displacements and each slab's far face, which DFT holds as they are. r²SCAN+rVV10 in our DFT code (PAW, 480 eV, dipole correction) relaxed up to 6 Å on each side of the interface, and the same atoms of each slab alone, for up to three pairs of endings. The values are those of the pair with the highest work of separation less the cost of its two cuts, which is the potential's less what the bare slabs gain in DFT. Band edges are those of the unstrained bulk crystals in HSE06, plus any spin–orbit shift from r²SCAN in VASP, lined up by the atoms' potentials in each slab's middle, and followed to the interface along any field there.", "check_against_measurements": {"summary": "The valence offsets were compared with published measurements on 103 pairs, whatever face was measured, and the conduction offsets on 40, many of them derived from measured gaps. They were 0.91 and 0.93 eV off (root mean square). Half of the valence offsets were within 0.38 eV, but 19 missed by over 1 eV, and the worst by 3.9 eV. Sorted afterwards, those with a face that is said to be made neutral by a partly filled plane, or with a warning of a field, did no better than predicting no change, and those with a gap of over 6 eV were about 1.2 eV off. The work and the dipole are unchecked. About a fifth of the library was added after this comparison: most of its magnets, ordered alloys and semimetals, every crystal of over 24 atoms, and those with Pr, Nd or a noble gas.", "properties": {"valence offset": {"bar": "missed, with a mean error in a change of 0.92 eV, against a bar of 0.35 and 1.76 for predicting no change", "least_change_taken_as_resolved": "0.95 eV"}, "conduction offset": {"bar": "missed, with a mean error in a change of 0.70 eV, against a bar of 0.35 and 1.42 for predicting no change", "least_change_taken_as_resolved": "0.95 eV"}}}, "warnings": ["Spin–orbit coupling may close or invert LaAsTe's gap, which these edges don't allow for, so they may be out by a few tenths of an eV.", "Only those faces of La₂Si₂O₇ that have small cells were tried, so it may have one of lower energy.", "Nothing tests how far the two crystals would react in time, or whether this interface could be grown. Other faces, endings or oxygen contents can give very different values."], "caution": "Some of these results are doubtful; see the notes after them.", "substrate": {"formula": "La2Si2O7", "space_group": "P2_1/c", "lattice_lengths_A": [5.424, 8.746, 14.177], "face": "(001)", "cells_in_the_ending": 1, "outer_planes_before_relaxing": "LaO₂, SiO at 0.9 Å, LaO₂ at 2.1 Å, O₂ at 2.4 Å", "on_the_relaxed_bare_face": "each element's outermost atom lies at a depth of 0.0 Å for O, 0.7 Å for La and 0.7 Å for Si", "hse06_gap_eV": 6.95, "r2scan_rvv10_gap_without_spin_orbit_coupling_eV": 5.57, "spin_orbit_coupling_included": true, "bare_ionisation_energy_eV": 8.0, "bare_electron_affinity_eV": 1.06}, "film": {"formula": "LaAsTe", "space_group": "Pnma", "lattice_lengths_A": [7.898, 4.183, 10.36], "face": "(100)", "cells_in_the_ending": 1, "outer_planes_before_relaxing": "La, AsTe at 1.5 Å, AsTe at 2.9 Å", "on_the_relaxed_bare_face": "each element's outermost atom lies at a depth of 0.0 Å for La, 0.9 Å for Te and 0.9 Å for As", "note": "The lattice lengths are the unstrained crystal's, and the bare levels the strained film's.", "hse06_gap_eV": 0.46, "r2scan_rvv10_gap_without_spin_orbit_coupling_eV": 0.27, "spin_orbit_coupling_included": true, "bare_ionisation_energy_eV": 3.1, "bare_electron_affinity_eV": 2.65}, "fit": "2 cells of LaAsTe(100) on 2 of La₂Si₂O₇(001), with [010] along [010], in 94.9 Å² and 204 atoms; the film is strained by +4.7% and +4.5% in the plane and −3.4% along its normal", "values": {"valence_offset_eV": 3.64, "conduction_offset_eV": -2.86, "work_of_separation_J_per_m2": 1.14, "shortest_distance_across_A": 2.35, "interface_dipole_eV": -1.27, "alignment": "straddling (type I), with the lower conduction edge in LaAsTe and the higher valence edge in LaAsTe"}, "standard_errors": {}, "definitions": {"valence_offset_eV": "The film's valence edge less the substrate's.", "conduction_offset_eV": "The film's conduction edge less the substrate's.", "work_of_separation_J_per_m2": "The energy to part the interface into two relaxed slabs, with the film still strained.", "shortest_distance_across_A": "The shortest distance between an atom of the substrate and one of the film.", "interface_dipole_eV": "How far joining raises the film's levels against the substrate's, from where a common vacuum level puts them."}, "search": ["the learned potential PET-MAD, with D3's dispersion, relaxed 64 placings of 2 pairs of endings, and has a work of separation of 1.19 J/m² for this one", "La₂Si₂O₇ ends, before relaxing and in one cell of its face, in LaO₂, SiO at 0.9 Å, LaO₂ at 2.1 Å, O₂ at 2.4 Å", "LaAsTe ends, before relaxing and in one cell of its face, in La, AsTe at 1.5 Å, AsTe at 2.9 Å"], "other_endings": ["in the same DFT with La₂Si₂O₇ ending in LaO, O at 0.4 Å, SiO at 1.2 Å, LaO₂ at 2.4 Å, which ranks 0.42 J/m² behind: valence offset +3.45 eV, conduction offset −3.04 eV, dipole −0.65 eV and work of separation 0.86 J/m², with a bare ionisation energy of 7.20 eV for La₂Si₂O₇ and La–O nearest across (its joined cell's furthest atom, of La, moved 1.39 Å; less sure, for a field in a slab, next to no gap in the joined cell, states deep in a bare slab's gap, a rearranged joined cell, a rearranged bare slab and the start of a reaction or of mixing)"], "bonding": "shortest distance across 2.35 Å (La–O, the film's atom first); contacts within 1.17 times their covalent radii and 0.7 Å of both atoms' shortest: La–O 6.3 per nm² at 2.35–2.65 Å, As–La 2.1 per nm² at 3.07–3.21 Å, Te–La 4.2 per nm² at 3.30–3.59 Å", "structure": {"cell_A": [[0.0, 8.746, 0.0], [-10.849, 0.0, 0.0], [0.0, 0.0, 57.6]], "symbols": "O O La Si O O La O O O Si Si O O O La O O Si La O O O O La Si O O La O O O Si Si O O O La O O Si La O O O O La Si O O La O O O Si Si O O O La O O Si La O O O O La Si O O La O O O Si Si O O O La O O Si La O O O O La Si O O La O O O Si Si O O O La O O Si La O O O O La Si O O La O O O Si Si O O O La O O Si La O O La Te As As Te La La Te As As Te La La Te As As Te La La Te As As Te La La Te As As Te La La Te As As Te La La Te As As Te La La Te As As Te La La Te As As Te La La Te As As Te La La Te As As Te La La Te As As Te La", "substrate_atoms": 132, "positions_from_the_learned_potential_A": [[-4.88, 3.92, 7.81], [-1.93, 3.25, 7.18], [-3.74, 2.15, 7.72], [-1.02, 4.22, 8.13], [-1.37, 5.78, 8.16], [-4.18, 6.98, 9.33], [-1.11, 7.54, 9.42], [-5.33, 1.23, 9.39], [-1.27, 3.62, 9.67], [-2.48, 1.24, 9.63], [-1.14, 2.06, 10.09], [-3.95, 6.64, 10.87], [-2.57, 7.35, 11.38], [-4.01, 5.08, 11.34], [-5.2, 7.45, 11.6], [-3.96, 0.93, 11.64], [-0.9, 1.91, 11.68], [-3.46, 2.87, 12.77], [-3.85, 4.43, 12.84], [-1.22, 7.08, 13.52], [-2.62, 5.11, 13.65], [-5.21, 4.67, 13.72], [-2.7, 0.29, 13.81], [-5.29, 0.74, 13.88], [-1.26, 2.7, 14.01], [-4.05, 0.06, 14.69], [-4.44, 7.25, 14.76], [-1.64, 6.43, 15.82], [-3.93, 5.32, 15.88], [-2.65, 3.1, 16.01], [-3.88, 0.69, 16.19], [-5.24, 3.02, 16.27], [-3.88, 2.23, 16.69], [-1.36, 6.52, 17.4], [-5.42, 5.73, 17.83], [-1.35, 8.06, 17.91], [-2.58, 5.65, 18.08], [-1.31, 3.43, 18.22], [-3.59, 2.32, 18.28], [-0.79, 1.5, 19.34], [-1.18, 8.68, 19.4], [-3.98, 6.04, 20.09], [-5.38, 8.01, 20.22], [-2.54, 8.45, 20.28], [-0.03, 4.08, 20.38], [-2.62, 3.64, 20.45], [-4.01, 1.67, 20.57], [-1.38, 4.29, 21.27], [-1.74, 5.85, 21.34], [-4.19, 7.0, 22.3], [-1.28, 7.81, 22.41], [-5.44, 1.28, 22.66], [-1.21, 3.65, 22.76], [-2.64, 1.38, 22.71], [-1.27, 2.09, 23.22], [-4.02, 6.72, 23.87], [-2.73, 7.55, 24.45], [-3.94, 5.13, 24.13], [-5.29, 7.51, 24.55], [-3.97, 1.09, 24.79], [-1.09, 1.76, 24.78], [-3.83, 3.02, 25.78], [-4.18, 4.57, 25.68], [-1.59, 6.92, 26.54], [-3.3, 5.58, 26.58], [-5.78, 4.74, 25.94], [-10.3, 3.92, 7.81], [-7.35, 3.25, 7.18], [-9.16, 2.15, 7.72], [-6.44, 4.22, 8.13], [-6.8, 5.78, 8.16], [-9.6, 6.98, 9.33], [-6.53, 7.54, 9.42], [-10.75, 1.23, 9.39], [-6.7, 3.62, 9.67], [-7.91, 1.24, 9.63], [-6.56, 2.06, 10.09], [-9.38, 6.64, 10.87], [-8.0, 7.35, 11.38], [-9.43, 5.08, 11.34], [-10.63, 7.45, 11.6], [-9.38, 0.93, 11.64], [-6.32, 1.91, 11.68], [-8.88, 2.87, 12.77], [-9.27, 4.43, 12.84], [-6.65, 7.08, 13.52], [-8.04, 5.11, 13.65], [-10.63, 4.67, 13.72], [-8.12, 0.29, 13.81], [-10.71, 0.74, 13.88], [-6.68, 2.7, 14.01], [-9.48, 0.06, 14.69], [-9.87, 7.25, 14.76], [-7.07, 6.43, 15.82], [-9.35, 5.32, 15.88], [-8.08, 3.1, 16.01], [-9.31, 0.69, 16.19], [-10.67, 3.02, 16.27], [-9.3, 2.23, 16.69], [-6.78, 6.52, 17.4], [-10.84, 5.73, 17.83], [-6.78, 8.06, 17.91], [-8.01, 5.65, 18.08], [-6.73, 3.43, 18.22], [-9.02, 2.32, 18.28], [-6.22, 1.5, 19.34], [-6.61, 8.68, 19.4], [-9.41, 6.04, 20.09], [-10.8, 8.01, 20.22], [-7.96, 8.45, 20.28], [-5.46, 4.08, 20.38], [-8.05, 3.64, 20.45], [-9.44, 1.67, 20.57], [-6.81, 4.29, 21.28], [-7.16, 5.85, 21.37], [-9.74, 6.8, 22.42], [-6.71, 7.83, 22.43], [-0.02, 1.28, 22.52], [-6.68, 3.64, 22.77], [-8.06, 1.34, 22.83], [-6.7, 2.11, 23.3], [-9.53, 6.7, 24.02], [-8.16, 7.46, 24.48], [-9.55, 5.15, 24.5], [-10.78, 7.54, 24.68], [-9.63, 1.07, 24.8], [-6.53, 1.91, 24.9], [-9.23, 3.03, 25.99], [-9.55, 4.61, 26.03], [-6.57, 6.89, 26.41], [-8.25, 5.19, 26.88], [-10.78, 5.26, 26.86], [-1.91, 0.05, 50.42], [-10.65, 2.23, 49.64], [-3.87, 2.22, 49.38], [-3.2, 0.04, 47.94], [-7.42, 0.02, 47.94], [-10.57, 0.04, 47.02], [-5.43, 2.21, 46.71], [-1.91, 2.22, 45.7], [-8.63, 2.24, 45.64], [-9.44, 8.74, 44.25], [-5.3, 0.04, 44.22], [-1.98, 0.05, 43.23], [-7.41, 2.23, 42.85], [-10.73, 2.23, 41.86], [-4.02, 2.18, 41.84], [-3.23, 0.06, 40.43], [-7.38, 0.01, 40.41], [-10.7, 0.01, 39.41], [-5.27, 2.19, 39.04], [-1.96, 2.2, 38.04], [-8.66, 2.25, 38.02], [-9.44, 8.74, 36.61], [-5.3, 0.04, 36.59], [-1.98, 0.05, 35.6], [-7.41, 2.23, 35.22], [-10.73, 2.23, 34.23], [-4.02, 2.18, 34.2], [-3.11, 0.47, 32.57], [-7.23, 0.0, 32.75], [-10.43, 0.26, 31.7], [-5.29, 2.21, 31.07], [-2.12, 1.89, 30.48], [-8.21, 1.17, 29.63], [-8.91, 0.03, 27.61], [-4.75, 0.26, 28.13], [-6.96, 2.9, 27.0], [-1.91, 4.42, 50.42], [-10.65, 6.6, 49.64], [-3.87, 6.59, 49.38], [-3.2, 4.42, 47.94], [-7.42, 4.39, 47.94], [-10.57, 4.41, 47.02], [-5.43, 6.59, 46.71], [-1.91, 6.59, 45.7], [-8.63, 6.61, 45.64], [-9.44, 4.37, 44.25], [-5.3, 4.41, 44.22], [-1.98, 4.42, 43.23], [-7.41, 6.61, 42.85], [-10.73, 6.6, 41.86], [-4.02, 6.55, 41.84], [-3.23, 4.44, 40.43], [-7.38, 4.38, 40.41], [-10.7, 4.38, 39.41], [-5.27, 6.57, 39.04], [-1.96, 6.57, 38.04], [-8.66, 6.62, 38.02], [-9.44, 4.37, 36.61], [-5.3, 4.41, 36.59], [-1.98, 4.42, 35.6], [-7.41, 6.61, 35.22], [-10.73, 6.6, 34.23], [-4.02, 6.55, 34.2], [-3.48, 4.46, 33.01], [-6.82, 4.44, 32.87], [-0.77, 4.38, 31.86], [-4.85, 6.79, 31.38], [-1.47, 6.83, 29.96], [-8.82, 4.91, 31.4], [-9.66, 3.15, 29.86], [-5.59, 4.77, 29.18], [-9.4, 6.03, 28.77]], "relaxed_positions_A": [[-4.88, 3.92, 7.81], [-1.93, 3.25, 7.18], [-3.74, 2.15, 7.72], [-1.02, 4.22, 8.13], [-1.37, 5.78, 8.16], [-4.18, 6.98, 9.33], [-1.11, 7.54, 9.42], [-5.33, 1.23, 9.39], [-1.27, 3.62, 9.67], [-2.48, 1.24, 9.63], [-1.14, 2.06, 10.09], [-3.95, 6.64, 10.87], [-2.57, 7.35, 11.38], [-4.01, 5.08, 11.34], [-5.2, 7.45, 11.6], [-3.96, 0.93, 11.64], [-0.9, 1.91, 11.68], [-3.46, 2.87, 12.77], [-3.85, 4.43, 12.84], [-1.22, 7.08, 13.52], [-2.62, 5.11, 13.65], [-5.21, 4.67, 13.72], [-2.7, 0.29, 13.81], [-5.29, 0.74, 13.88], [-1.26, 2.7, 14.01], [-4.05, 0.06, 14.69], [-4.44, 7.25, 14.76], [-1.64, 6.43, 15.82], [-3.93, 5.32, 15.88], [-2.65, 3.1, 16.01], [-3.88, 0.69, 16.19], [-5.24, 3.02, 16.27], [-3.88, 2.23, 16.69], [-1.36, 6.52, 17.4], [-5.42, 5.73, 17.83], [-1.35, 8.06, 17.91], [-2.58, 5.65, 18.08], [-1.31, 3.43, 18.22], [-3.59, 2.32, 18.28], [-0.79, 1.5, 19.34], [-1.18, 8.68, 19.4], [-3.98, 6.04, 20.09], [-5.38, 8.01, 20.22], [-2.54, 8.45, 20.28], [-0.03, 4.08, 20.38], [-2.62, 3.64, 20.45], [-4.01, 1.67, 20.57], [-1.38, 4.29, 21.28], [-1.75, 5.85, 21.35], [-4.21, 6.99, 22.3], [-1.27, 7.82, 22.41], [-5.44, 1.29, 22.65], [-1.22, 3.65, 22.78], [-2.65, 1.38, 22.71], [-1.27, 2.09, 23.22], [-4.02, 6.7, 23.86], [-2.72, 7.52, 24.45], [-3.94, 5.11, 24.13], [-5.28, 7.5, 24.55], [-3.97, 1.09, 24.77], [-1.1, 1.74, 24.78], [-3.81, 3.0, 25.79], [-4.19, 4.54, 25.67], [-1.59, 6.87, 26.55], [-3.35, 5.59, 26.58], [-5.79, 4.69, 25.93], [-10.3, 3.92, 7.81], [-7.35, 3.25, 7.18], [-9.16, 2.15, 7.72], [-6.44, 4.22, 8.13], [-6.8, 5.78, 8.16], [-9.6, 6.98, 9.33], [-6.53, 7.54, 9.42], [-10.75, 1.23, 9.39], [-6.7, 3.62, 9.67], [-7.91, 1.24, 9.63], [-6.56, 2.06, 10.09], [-9.38, 6.64, 10.87], [-8.0, 7.35, 11.38], [-9.43, 5.08, 11.34], [-10.63, 7.45, 11.6], [-9.38, 0.93, 11.64], [-6.32, 1.91, 11.68], [-8.88, 2.87, 12.77], [-9.27, 4.43, 12.84], [-6.65, 7.08, 13.52], [-8.04, 5.11, 13.65], [-10.63, 4.67, 13.72], [-8.12, 0.29, 13.81], [-10.71, 0.74, 13.88], [-6.68, 2.7, 14.01], [-9.48, 0.06, 14.69], [-9.87, 7.25, 14.76], [-7.07, 6.43, 15.82], [-9.35, 5.32, 15.88], [-8.08, 3.1, 16.01], [-9.31, 0.69, 16.19], [-10.67, 3.02, 16.27], [-9.3, 2.23, 16.69], [-6.78, 6.52, 17.4], [-10.84, 5.73, 17.83], [-6.78, 8.06, 17.91], [-8.01, 5.65, 18.08], [-6.73, 3.43, 18.22], [-9.02, 2.32, 18.28], [-6.22, 1.5, 19.34], [-6.61, 8.68, 19.4], [-9.41, 6.04, 20.09], [-10.8, 8.01, 20.22], [-7.96, 8.45, 20.28], [-5.46, 4.08, 20.38], [-8.05, 3.64, 20.45], [-9.44, 1.67, 20.57], [-6.81, 4.29, 21.28], [-7.16, 5.86, 21.37], [-9.77, 6.77, 22.42], [-6.7, 7.83, 22.44], [-0.02, 1.28, 22.51], [-6.67, 3.65, 22.78], [-8.06, 1.34, 22.82], [-6.7, 2.11, 23.29], [-9.54, 6.68, 24.02], [-8.16, 7.43, 24.46], [-9.58, 5.13, 24.52], [-10.78, 7.53, 24.68], [-9.63, 1.05, 24.78], [-6.54, 1.91, 24.89], [-9.25, 3.01, 26.01], [-9.56, 4.59, 26.05], [-6.53, 6.85, 26.43], [-8.26, 5.17, 26.89], [-10.78, 5.24, 26.91], [-1.97, 0.08, 50.47], [-10.7, 2.26, 49.69], [-3.92, 2.25, 49.43], [-3.25, 0.08, 47.99], [-7.47, 0.05, 47.99], [-10.63, 0.08, 47.07], [-5.49, 2.25, 46.76], [-1.96, 2.26, 45.75], [-8.69, 2.28, 45.69], [-9.49, 8.78, 44.3], [-5.36, 0.08, 44.27], [-2.04, 0.08, 43.28], [-7.46, 2.27, 42.9], [-10.78, 2.26, 41.91], [-4.07, 2.22, 41.89], [-3.29, 0.1, 40.48], [-7.43, 0.05, 40.46], [-10.76, 0.04, 39.46], [-5.33, 2.23, 39.09], [-2.01, 2.23, 38.09], [-8.71, 2.29, 38.07], [-9.49, 8.78, 36.66], [-5.36, 0.08, 36.64], [-2.04, 0.08, 35.65], [-7.46, 2.27, 35.27], [-10.78, 2.26, 34.28], [-4.07, 2.22, 34.25], [-3.13, 0.52, 32.59], [-7.27, 0.04, 32.79], [-10.52, 0.34, 31.74], [-5.34, 2.24, 31.1], [-2.18, 1.97, 30.52], [-8.24, 1.07, 29.65], [-8.85, 0.01, 27.56], [-4.77, 0.28, 28.18], [-6.97, 2.86, 27.0], [-1.97, 4.46, 50.47], [-10.7, 6.64, 49.69], [-3.92, 6.63, 49.43], [-3.25, 4.45, 47.99], [-7.47, 4.42, 47.99], [-10.63, 4.45, 47.07], [-5.49, 6.62, 46.76], [-1.96, 6.63, 45.75], [-8.69, 6.65, 45.69], [-9.49, 4.4, 44.3], [-5.36, 4.45, 44.27], [-2.04, 4.45, 43.28], [-7.46, 6.64, 42.9], [-10.78, 6.63, 41.91], [-4.07, 6.59, 41.89], [-3.29, 4.47, 40.48], [-7.43, 4.42, 40.46], [-10.76, 4.42, 39.46], [-5.33, 6.6, 39.09], [-2.01, 6.61, 38.09], [-8.71, 6.66, 38.07], [-9.49, 4.4, 36.66], [-5.36, 4.45, 36.64], [-2.04, 4.45, 35.65], [-7.46, 6.64, 35.27], [-10.78, 6.63, 34.28], [-4.07, 6.59, 34.25], [-3.48, 4.5, 33.03], [-6.84, 4.47, 32.93], [-0.77, 4.43, 31.9], [-4.84, 6.85, 31.39], [-1.44, 6.87, 29.98], [-8.82, 4.89, 31.45], [-9.67, 3.09, 29.97], [-5.75, 4.85, 29.23], [-9.3, 6.04, 28.82]], "largest_force_eV_per_A": 0.063}, "notes_on_the_results": {"warnings": ["The slab of LaAsTe carries a field, by which its levels are put 0.14 eV lower at the interface than in its middle. The values are less sure for that.", "In the slab of LaAsTe, the elements' potentials have shifted from the bulk's by amounts that differ by 0.35 eV, and their mean places its edges.", "Alone, the slab of LaAsTe has states deep in its gap, as a face that isn't fully reconstructed does. Its bare levels, the dipole and the work may therefore be far from a real surface's, and so may the line-up where the crystals hardly bond.", "The joined cell has next to no gap in r²SCAN, so the offsets depend on how the states there are filled.", "The joined cell has rearranged, moving an atom of La in LaAsTe by 2.3 Å, and another search could end elsewhere.", "Alone, the slab of La₂Si₂O₇ has rearranged, moving an atom of La by 2.6 Å. Its bare levels are that slab's, and the work is measured against it."]}, "run_times": ["structure search with the learned potential PET-MAD and D3 (204 atoms): 1,203 s on 16 vCPUs (AMD EPYC).", "r²SCAN+rVV10 potentials and edges of a bulk crystal in our DFT code, 2 runs (12 to 44 atoms): 10 to 11 s each on 16 vCPUs (AMD EPYC, Intel Xeon).", "HSE06 band edges of a bulk crystal in our DFT code (44 atoms): 19 s on 60 vCPUs (AMD EPYC).", "HSE06 band edges of a bulk crystal in our DFT code (12 atoms): 24 s on 16 vCPUs (AMD EPYC).", "r²SCAN+rVV10 relaxation of a slab in our DFT code, 5 runs (72 to 204 atoms): 141 to 730 s each on 16 vCPUs (AMD EPYC).", "r²SCAN+rVV10 single point of a slab in our DFT code, 5 runs (72 to 204 atoms): 104 to 497 s each on 16 vCPUs (AMD EPYC)."]}